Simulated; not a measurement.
{"formula": "MgOs2O6", "space_group": "P4_2/mnm", "property": "magnetic ground state among collinear orders", "method": {"name": "r²SCAN", "program": "dft", "known_error": "On insulators without a U in our tests, it told rightly whether a magnet has a net moment or is an antiferromagnet in 124 of 135, missed measured ordered moments by 0.4 μB on average, and gave an order to 9 of 22 that really have none. Its competing phases and elements may have used any of our builds. Put on one zero, their energies agreed within 0.13 meV per atom in nine of ten, but about one magnetic run in fifty ended in another state."}, "notes": ["The moments are spins alone, and a site's is that within a sphere whose radius is about 0.4 of its atom's shortest bond. That holds only a third to three quarters of a 4d or 5d ion's spin.", "A label such as O2 counts that element's sites, in the structure's order.", "The values with spin–orbit coupling rest on a further run, with no atom moved and the spins started along c. All the others leave it out.", "The ground state's two gaps alone don't show whether spin–orbit coupling has inverted the bands.", "With spin–orbit coupling a gap in r²SCAN is usually too narrow, unless the bands are inverted, so it needn't be nearer the real one than the gap without.", "The magnetic orders were compared without spin–orbit coupling, which is strong on Os, and can change which is lowest."], "caution": "Some of these results are doubtful; see the notes after them.", "structure": {"cell": {"a": 4.61, "c": 9.151}, "sites": [["Mg", "2a", 0, 0, 0], ["Os", "4e", 0, 0, 0.3294], ["O", "4f", 0.3181, 0.3181, 0], ["O", "8j", 0.2985, 0.2985, 0.3249]], "relaxed_in": "r²SCAN", "starting_structure": "a guess, made by putting other elements into another crystal's structure, and relaxing or resizing it with learned potentials"}, "values": {"magnetic_order": "antiferromagnetic", "kind_of_order_is_decided_in_this_method": true, "net_moment_μB_per_formula_unit": 0.0, "site_moments_μB": {"Os": [1.03, -1.03], "O2": [0.07, -0.07]}, "with_spin_orbit": {"sizes_of_spin_moments_μB": {"Os": 0.97}}, "without_it_on_the_same_k_points": {"sizes_of_spin_moments_μB": {"Os": 1.03}}, "list_of_orders": [{"order": "the ground state's order (spins opposed in all of the Os–Os pairs at 3.12 Å, all at 3.56 Å and none at 4.57 Å)", "energy_meV_per_magnetic_atom": -104}, {"order": "spins opposed in none of the Os–Os pairs at 3.12 Å, all at 3.56 Å and none at 4.57 Å (0.8 μB on Os)", "energy_meV_per_magnetic_atom": -33}, {"order": "spins opposed in none of the Os–Os pairs at 3.12 Å, all at 3.56 Å and none at 4.57 Å (0.4 to 0.8 μB on Os)", "energy_meV_per_magnetic_atom": -29}, {"order": "no moments", "energy_meV_per_magnetic_atom": 0}]}, "ground_state": {"method": "r²SCAN", "program": "dft", "energy_above_hull_meV_per_atom": 0}, "notes_on_the_results": {"notes": ["By their coarse meshes of k-points, the list's energies can be several meV off.", "Spins are opposed in all of the Os–Os pairs at 3.12 Å and in all at 3.57 Å. The spins form alternating (001) layers, 1.4 to 3.1 Å apart.", "This is the lowest state found from 16 collinear starts. The list's distances and energies, per Os, are from rougher runs with fewer k-points, on the structure relaxed from parallel spins. With the two compared states relaxed and with the full k-points, this state lies 145 meV per Os below the state without moments. The list leaves out further states, from +1.5 up. In the list, the states at −33, −29 and 0 are metals.", "Without a U, the gap in r²SCAN of a compound with moments on an open d shell can be several times too narrow."]}}